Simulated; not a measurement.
{"reaction": "Rh(acac)(CO) + H2O → RhH(acac)(OH)(CO)", "what": "Oxidative addition in the gas: the metal inserts into the O–H bond of H2O.", "abbreviations": {"acac": "acetylacetonate, C5H7O2"}, "about": "One reaction of two uncharged molecules in the gas. The first is a precursor for atomic layer or chemical vapour deposition, a fragment of one or the product of its earlier exchanges, and the other a co-reactant, etchant, by-product or radical that it may meet. Such reactions run where doses overlap, and are only analogues of those on a surface. The reaction was listed by rule, so the same pair may react faster in another way, and its molecules may never have been made. Each is taken as a monomer, though some, such as BH3 and many of Al's, dimerise. Formulas show which atoms are joined, and no multiple bonds.", "method": {"program": "PySCF 2.15.1, in Gaussian basis sets with density fitting. Elements beyond Kr have scalar-relativistic core potentials, and lighter ones no relativity.", "search": "The learned potential OrbMol-v2 searched each molecule's shapes, conformers and spins. It sought the path from random guesses with the bonds half made, and by drawing the free molecules together, and followed each saddle down on both sides. Isomers of one complex are taken to interconvert freely.", "structures": "The lowest few forms of each molecule and the lowest path's saddles were relaxed in ωB97X-D3(BJ), in def2-TZVP with def2-SVP on C and H. So were that path's intermediates, and the reactants' complex and the deepest one where the potential binds them by over 34 kJ/mol, in one whole spin. That functional also gave the harmonic vibrations (by finite differences), the dipoles, the Mayer bond orders and the Hirshfeld charges, whose free atoms are spherical, spin-restricted Hartree–Fock ones.", "energies": "Single points on those structures in def2-TZVPD, with no counterpoise correction. ωB97M-V is the main method, and each molecule has the spin that is lowest in it. Open shells are unrestricted, and so is a singlet saddle, pair's complex or molecule with a partly filled d shell, where ωB97X-D3(BJ) finds that lower. Those states were tested for stability only in that functional, from which the others start. The d⁰ molecules of Cr, Ru and Os were tested too, unless a doubt says otherwise, but are taken as open shells only where all four functionals prefer that by 8 kJ/mol or more, since exact exchange favours it. Other singlet molecules are restricted and untested. r²SCAN has no exact exchange, and usually puts barriers too low. Spin–orbit coupling is left out, but for the levels of free O, OH and halogen atoms, which are from separate first-order PBE0 runs in our DFT code.", "thermal_terms": "Ideal gases at 1 bar, of rigid rotors with unscaled harmonic vibrations, each in one conformer. The entropy of modes under about 100 cm⁻¹ is damped by Grimme's formula. All the methods share these terms.", "rates": "Transition-state theory from the free reactants over each saddle, with Eckart's tunnelling. That is in series with their meeting, as hard spheres 5 Å across, and with the products' parting, by detailed balance with such a meeting (or for a single product, with its falling apart at kT/h). They're forward rates, in the limit of high pressure, with any complex in a steady state. An error of 10 kJ/mol changes one eightfold at 300 °C. The shared entropies' error can be tenfold too, and isn't in the spread."}, "known_errors": ["Against measurements on small molecules, ωB97M-V missed three of our five marks. Its reaction enthalpies are off by 7 kJ/mol on average (8%) in 27 cases with no transition metal, which passed, and by 20 (24%) in 14 with one, which missed. Its 16 rates of abstraction are off threefold on average, which passed. Its 12 other rates are off twentyfold, and their changes between like cases by 106%, which missed. The worst are its only two of transition metals: Ti(NMe2)4 with NH3 is ten million times too slow, for no known reason, and Fe(CO)4 with H2, which changes spin, 20,000 times too fast. Its 20 activation energies are off by 7 kJ/mol (42%), which missed. In that order CCSD(T), which lacks that Ti case, is off by 6%, 16%, elevenfold, eightfold and 21%. Four more cases have no calculated rate. Nearly all the rates are of silanes and germanes, and none is of Mo, W, Ru, Rh or Ir, nor of an exchange between centres, a silylation, an addition to an oxo or a transfer of O.", "In 47 random cases with a rate, most of them small, a separate search from other random starts gave one over ten times higher in 1 (2%), by 300,000 times, and over ten times lower in 2.", "DFT refines only the potential's lowest saddle for a stage, unless that fails. "], "molecules": {"Rh(acac)(CO)": {"spin": "singlet", "other_spins_over_it_kJ_mol": {"triplet": {"ωB97M-V": 34.5, "PW6B95-D3(BJ)": 41.9, "PBE0-D3(BJ)": 36.0, "r²SCAN-D4": 41.9}}, "charges_e": ["Rh +0.26"], "dipole_D": 2.96, "symmetry_number": 1}, "H2O": {"spin": "singlet", "reacting_bonds": ["O–H 0.96 Å, order 1.00"], "dipole_D": 2.05, "symmetry_number": 2}, "RhH(acac)(OH)(CO)": {"spin": "singlet", "reacting_bonds": ["Rh–O 1.94 Å, order 0.96", "Rh–H 1.49 Å, order 0.98"], "charges_e": ["Rh +0.45"], "dipole_D": 4.74, "symmetry_number": 1}}, "the_parted_bond_in_the_product": "O–H 2.62 Å, order 0.00", "reaction_enthalpy_at_298_K_kJ_mol": {"ωB97M-V": -25.4, "PW6B95-D3(BJ)": -18.2, "PBE0-D3(BJ)": -25.3, "r²SCAN-D4": -57.8, "range": "39.6 kJ/mol, 125% of their mean size", "signs": "agree"}, "of_which_zero_point_kJ_mol": 4.1, "reaction_entropy_at_298_K_J_mol_K": -150.9, "ωB97M-V_reaction_free_energy_at_1_bar_kJ_mol": {"100 °C": 31.1, "200 °C": 46.2, "300 °C": 61.1, "400 °C": 75.9}, "paths": [{"whole_spin": "singlet", "tries": 264, "path": "The lowest found. A lower one may exist.", "stages": [{"saddle_between": "the reactants' complex and the product, by descents on the potential, whose saddle is like this one", "imaginary_mode_cm-1": "1020i", "enthalpy_over_the_free_reactants_at_298_K_kJ_mol": {"ωB97M-V": 15.4, "PW6B95-D3(BJ)": 17.7, "PBE0-D3(BJ)": 9.3, "r²SCAN-D4": -21.7, "range": "39.4 kJ/mol, 246% of their mean size", "signs": "differ"}, "of_which_zero_point_kJ_mol": 0.0, "entropy_at_298_K_J_mol_K": -154.0, "parting": ["O–H 1.54 Å, order 0.28"], "forming": ["Rh–O 2.01 Å, order 0.72", "Rh–H 1.53 Å, order 0.75"], "charge_on_the_first_reactants_atoms_e": 0.17, "structure_Å": "Rh 0.00 0.00 0.00; C 2.99 -2.07 -2.30; H 2.85 -1.50 -3.23; H 3.16 -3.13 -2.54; H 3.89 -1.66 -1.80; C 1.80 -1.87 -1.41; O 1.57 -0.65 -1.10; C 1.05 -2.98 -0.98; H 1.38 -3.96 -1.32; C -0.07 -2.94 -0.12; C -0.72 -4.23 0.29; H -0.24 -5.11 -0.15; H -1.78 -4.21 -0.01; H -0.70 -4.32 1.39; O -0.60 -1.90 0.38; C -1.41 0.69 1.01; O -2.27 1.11 1.61; O 0.62 1.86 -0.44; H -0.44 0.96 -1.11; H 1.41 1.70 -0.98"}], "lowest_complexes_found": [{"what": "the reactants' complex", "enthalpy_over_the_free_reactants_at_298_K_kJ_mol": {"ωB97M-V": -99.7, "PW6B95-D3(BJ)": -95.2, "PBE0-D3(BJ)": -97.5, "r²SCAN-D4": -106.1, "range": "10.9 kJ/mol, 11% of their mean size", "signs": "agree"}, "entropy_at_298_K_J_mol_K": -142.6, "parting": ["O–H 0.97 Å, order 0.95"], "forming": ["Rh–O 2.14 Å, order 0.40", "Rh–H 2.46 Å, order 0.00"], "charge_on_the_first_reactants_atoms_e": -0.17}]}], "rates": {"°C": [100, 200, 300, 400], "log10_rate_constant_cm3_per_molecule_and_s": {"ωB97M-V": [-16.3, -15.8, -15.4, -15.1], "PW6B95-D3(BJ)": [-16.6, -16.0, -15.6, -15.3], "PBE0-D3(BJ)": [-15.5, -15.1, -14.8, -14.6], "r²SCAN-D4": [-11.4, -11.9, -12.2, -12.3], "range": [5.2, 4.1, 3.4, 3.0]}, "ωB97M-V_log10_chance_per_collision": [-7.1, -6.6, -6.2, -5.9], "ωB97M-V_limited_at_300_°C_by": "a saddle", "ωB97M-V_tunnelling_factor_at_the_highest_saddle": [2.0, 1.5, 1.4, 1.3]}, "doubts": ["A single product has to lose its energy in collisions, so at a reactor's low pressure the rate can be far lower, or the product may fall apart in another way."], "run_times": ["search over shapes, conformers and spins, with the learned potential OrbMol-v2, 3 runs (3 to 20 atoms): 13 to 104 s each on 4 vCPUs (Intel Xeon).", "ωB97X-D3(BJ) relaxations and vibrations, and single points in four functionals, in PySCF (17 atoms): 3,216 s on 8 vCPUs (AMD EPYC).", "ωB97X-D3(BJ) relaxations and vibrations, and single points in four functionals, in PySCF (3 atoms): 18 s on 4 vCPUs (AMD EPYC).", "ωB97X-D3(BJ) relaxations and vibrations, and single points in four functionals, in PySCF (20 atoms): 1,169 s on 16 vCPUs (AMD EPYC).", "search for a reaction's path, with the learned potential OrbMol-v2, 3 runs (20 atoms): 481 to 676 s each on 16 vCPUs (AMD EPYC).", "ωB97X-D3(BJ) saddle search and vibrations, and single points in four functionals, in PySCF (20 atoms): 1,577 s on 16 vCPUs (AMD EPYC).", "ωB97X-D3(BJ) relaxation of a complex, its vibrations, and single points in four functionals, in PySCF (20 atoms): 1,680 s on 16 vCPUs (AMD EPYC)."]}